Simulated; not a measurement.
{"material": "Fm-3m Rh(111) on P4₂/nmc ZrO₂(101)", "family": "metals on semiconductors and insulators", "design": {"substrate": "ZrO2 P4_2/nmc", "film": "Rh", "fit": 1}, "method": "One abrupt interface between two stoichiometric slabs in vacuum, at 0 K, with the film strained to the substrate. Indices are on the axes of each space group's standard setting. Each crystal was relaxed beforehand in r²SCAN+rVV10 in VASP. The learned potential PET-MAD ranked its faces and endings, and with D3 chose the arrangement, and but for magnetic metals and some other magnets set the film's thinning and inner displacements and each slab's far face, which DFT holds as they are. r²SCAN+rVV10 in our DFT code (PAW, 480 eV, dipole correction) relaxed up to 6 Å on each side of the interface, and the same atoms of each slab alone, for up to three pairs of endings. The values are those of the pair with the highest work of separation less the cost of its two cuts, which is the potential's less what the bare slabs gain in DFT. Band edges are those of the unstrained bulk crystals in HSE06, plus any spin–orbit shift from r²SCAN in VASP, lined up by the atoms' potentials in each slab's middle, and followed to the interface along any field there.", "check_against_measurements": {"summary": "The barriers were compared with published measurements on 249 pairs, whatever face was measured and with a pair's two barriers related by its measured gap, and were 0.45 eV off for electrons and 0.53 for holes (root mean square), with the largest misses on wide gaps. Their differences between two substrates under one metal beat predicting none, though for electrons only narrowly without the gaps of over 5 eV, but those between two metals on one substrate didn't: they were 0.44 eV off against 0.38, though 70% of those measured at 0.2 eV or more had the right sign. The works were compared with those of 62 pairs, mostly from liquid drops on ceramics or glass and then raised by 28% (the median by which the solid metals' calculated surface energies exceed their liquids' measured surface tensions), and were 0.76 J/m² too high on average, most of all on nitrides, SiC and diamond, and their differences were worse than predicting none (1.04 against 0.54 J/m²). The dipole is unchecked. Where two metals' barriers were calculated to differ by 0.65 eV or more, the measured difference was typically a third of that, so a ranking of metals is the calculation's, and may not hold in real contacts. The 25 electron barriers that were calculated at 0.6 eV or less, with 1.5 eV or more for holes, were 0.5 eV too low on average. About a fifth of the library was added after this comparison: most of its magnets, ordered alloys and semimetals, every crystal of over 24 atoms, and those with Pr, Nd or a noble gas. Eleven electron barriers with those metals, seven of them Cr's, were then 0.77 eV off, or 0.43 without Cr on BN, which was 2.2 eV too low. Three more were stopped unfinished.", "properties": {"electron barrier": {"bar": "missed, with an error in a change of substrate of 0.63 eV, against a bar of 0.40 and 1.31 for predicting no change", "least_change_taken_as_resolved": "0.65 eV"}, "hole barrier": {"bar": "missed, with an error in a change of substrate of 0.80 eV, against a bar of 0.40 and 1.71 for predicting no change", "least_change_taken_as_resolved": "0.8 eV"}}, "failed": {"a barrier's change between two metals on one substrate": "an error of 0.44 eV, against a bar of 0.40 and 0.38 for predicting no change", "work of separation": "an error in a change of 1.04 J/m², against a bar of 0.45 and 0.54 for predicting no change"}}, "known_limit": "Against measurements of liquid metals on crystals with a gap, this method's works of separation did worse than predicting no change. They are those of ideal, clean faces, and can be many times the measured ones, above all on diamond, SiC and nitrides.", "warnings": ["Nothing tests how far the two crystals would react in time, or whether this interface could be grown. Other faces, endings or oxygen contents can give very different values."], "substrate": {"formula": "ZrO2", "space_group": "P4_2/nmc", "lattice_lengths_A": [3.596, 3.596, 5.201], "face": "(101)", "cells_in_the_ending": 1, "outer_planes_before_relaxing": "O₂, Zr₂ at 0.9 Å, O₂ at 1.6 Å, O₂ at 3.1 Å", "on_the_relaxed_bare_face": "each element's outermost atom lies at a depth of 0.0 Å for O and 0.8 Å for Zr", "hse06_gap_eV": 5.69, "r2scan_rvv10_gap_without_spin_orbit_coupling_eV": 4.58, "spin_orbit_coupling_included": true, "bare_ionisation_energy_eV": 8.26, "bare_electron_affinity_eV": 2.57}, "film": {"formula": "Rh", "space_group": "Fm-3m", "lattice_lengths_A": [3.795, 3.795, 3.795], "face": "(111)", "cells_in_the_ending": 1, "outer_planes_before_relaxing": "Rh, Rh at 2.2 Å", "note": "The lattice lengths are the unstrained crystal's, and the bare levels the strained film's.", "bare_work_function_eV": 5.16}, "fit": "7 cells of Rh(111) on 2 of ZrO₂(101), with [12-3] along [010], in 45.5 Å² and 126 atoms; the film is strained by +2.9% and +1.3% in the plane and −0.9% along its normal", "values": {"electron_barrier_eV": 2.32, "hole_barrier_eV": 3.37, "work_of_separation_J_per_m2": 1.59, "shortest_distance_across_A": 2.06, "interface_dipole_eV": 0.27}, "standard_errors": {}, "definitions": {"electron_barrier_eV": "The substrate's conduction edge less the Fermi level.", "hole_barrier_eV": "The Fermi level less the substrate's valence edge.", "work_of_separation_J_per_m2": "The energy to part the interface into two relaxed slabs, with the film still strained.", "shortest_distance_across_A": "The shortest distance between an atom of the substrate and one of the film.", "interface_dipole_eV": "How far joining raises the film's levels against the substrate's, from where a common vacuum level puts them."}, "search": ["the learned potential PET-MAD, with D3's dispersion, relaxed 32 placings, and has a work of separation of 1.71 J/m² for this one", "ZrO₂ ends, before relaxing and in one cell of its face, in O₂, Zr₂ at 0.9 Å, O₂ at 1.6 Å, O₂ at 3.1 Å"], "other_endings": [], "bonding": "shortest distance across 2.06 Å (Rh–O, the film's atom first); contacts within 1.17 times their covalent radii and 0.7 Å of both atoms' shortest: Rh–O 6.6 per nm² at 2.06–2.14 Å, Rh–Zr 8.8 per nm² at 2.64–3.32 Å", "structure": {"cell_A": [[-7.192, 0.0, 0.0], [-3.596, -6.323, 0.0], [0.0, 0.0, 46.08]], "symbols": "O O Zr Zr O O O O Zr Zr O O O O Zr Zr O O O O Zr Zr O O O O Zr Zr O O O O Zr Zr O O O O Zr Zr O O O O Zr Zr O O O O Zr Zr O O O O Zr Zr O O O O Zr Zr O O O O Zr Zr O O O O Zr Zr O O O O Zr Zr O O Rh Rh Rh Rh Rh Rh Rh Rh Rh Rh Rh Rh Rh Rh Rh Rh Rh Rh Rh Rh Rh Rh Rh Rh Rh Rh Rh Rh Rh Rh Rh Rh Rh Rh Rh Rh Rh Rh Rh Rh Rh Rh", "substrate_atoms": 84, "positions_from_the_learned_potential_A": [[-5.41, -0.57, 6.97], [-7.19, -4.06, 7.19], [-7.17, -1.75, 7.92], [-5.4, -5.01, 7.8], [-5.39, -2.62, 8.49], [-7.2, -6.21, 8.75], [-5.4, -4.79, 9.88], [-7.19, -2.03, 10.15], [-7.19, -6.03, 10.8], [-5.39, -2.91, 10.74], [-5.39, -0.58, 11.37], [-7.19, -4.15, 11.65], [-5.39, -2.71, 12.83], [-7.19, -6.3, 13.13], [-7.19, -4.0, 13.72], [-5.39, -0.83, 13.72], [-5.39, -4.85, 14.31], [-7.19, -2.12, 14.61], [-5.39, -0.67, 15.79], [-7.19, -4.26, 16.09], [-7.19, -1.95, 16.68], [-5.39, -5.11, 16.68], [-5.39, -2.81, 17.27], [-7.19, -0.07, 17.57], [-5.39, -4.95, 18.75], [-7.19, -2.21, 19.04], [-7.19, -6.23, 19.64], [-5.39, -3.07, 19.64], [-5.39, -0.76, 20.23], [-7.19, -4.35, 20.52], [-5.39, -2.9, 21.74], [-7.15, -0.16, 22.01], [-7.19, -4.2, 22.58], [-5.4, -1.04, 22.54], [-5.4, -5.11, 22.99], [-7.28, -2.31, 23.48], [-5.39, -0.92, 24.58], [-7.07, -4.46, 24.97], [-7.21, -2.12, 25.5], [-5.41, -5.3, 25.82], [-5.43, -2.92, 26.3], [-6.95, -0.2, 26.4], [-1.82, -0.57, 6.97], [-3.59, -4.06, 7.19], [-3.58, -1.75, 7.92], [-8.99, -5.01, 7.8], [-1.79, -2.62, 8.49], [-3.6, -6.21, 8.75], [-8.99, -4.79, 9.88], [-3.59, -2.03, 10.15], [-3.59, -6.03, 10.8], [-1.8, -2.91, 10.74], [-1.8, -0.58, 11.37], [-3.6, -4.15, 11.65], [-1.8, -2.71, 12.83], [-3.6, -6.3, 13.13], [-3.6, -4.0, 13.72], [-1.8, -0.83, 13.72], [-8.99, -4.85, 14.31], [-3.6, -2.12, 14.61], [-1.8, -0.67, 15.79], [-3.6, -4.26, 16.09], [-3.6, -1.95, 16.68], [-8.99, -5.11, 16.68], [-1.8, -2.81, 17.27], [-3.6, -0.07, 17.57], [-8.99, -4.95, 18.75], [-3.6, -2.21, 19.04], [-3.6, -6.23, 19.64], [-1.8, -3.07, 19.64], [-1.8, -0.76, 20.23], [-3.6, -4.35, 20.52], [-1.8, -2.9, 21.69], [-3.64, -0.16, 22.02], [-3.61, -4.19, 22.58], [-1.8, -0.99, 22.61], [-9.0, -4.98, 23.32], [-3.5, -2.3, 23.47], [-1.77, -0.78, 24.76], [-3.74, -4.42, 24.97], [-3.61, -2.15, 25.5], [-9.01, -5.28, 25.47], [-1.8, -3.09, 26.01], [-3.77, -0.27, 26.41], [-8.48, -6.0, 39.11], [-5.39, -1.18, 37.0], [-10.01, -6.3, 34.86], [-8.47, -5.99, 32.68], [-5.37, -1.17, 30.49], [-10.04, -6.28, 28.37], [-4.37, -2.39, 39.11], [-4.88, -3.89, 37.0], [-5.9, -2.69, 34.86], [-4.35, -2.38, 32.68], [-4.83, -3.87, 30.55], [-5.87, -2.72, 28.35], [-2.32, -0.58, 39.11], [-2.83, -2.08, 37.0], [-3.84, -0.88, 34.86], [-2.3, -0.57, 32.67], [-2.83, -2.07, 30.53], [-3.8, -0.82, 28.39], [-9.0, -3.29, 39.11], [-9.5, -4.79, 37.0], [-3.33, -3.59, 34.86], [-8.97, -3.29, 32.7], [-9.48, -4.82, 30.53], [-3.31, -3.6, 28.43], [-6.94, -1.49, 39.11], [-7.45, -2.99, 37.0], [-1.28, -1.78, 34.86], [-6.92, -1.49, 32.68], [-7.4, -2.97, 30.52], [-1.28, -1.77, 28.45], [-6.43, -4.2, 39.11], [-6.94, -5.7, 37.0], [-7.95, -4.49, 34.86], [-6.4, -4.18, 32.67], [-6.93, -5.67, 30.56], [-7.92, -4.48, 28.44], [-3.86, -5.1, 39.11], [-0.77, -0.28, 37.0], [-5.39, -5.4, 34.86], [-3.83, -5.1, 32.67], [-0.76, -0.31, 30.55], [-5.37, -5.37, 28.46]], "relaxed_positions_A": [[-5.41, -0.57, 6.97], [-7.19, -4.06, 7.19], [-7.17, -1.75, 7.92], [-5.4, -5.01, 7.8], [-5.39, -2.62, 8.49], [-7.2, -6.21, 8.75], [-5.4, -4.79, 9.88], [-7.19, -2.03, 10.15], [-7.19, -6.03, 10.8], [-5.39, -2.91, 10.74], [-5.39, -0.58, 11.37], [-7.19, -4.15, 11.65], [-5.39, -2.71, 12.83], [-7.19, -6.3, 13.13], [-7.19, -4.0, 13.72], [-5.39, -0.83, 13.72], [-5.39, -4.85, 14.31], [-7.19, -2.12, 14.61], [-5.39, -0.67, 15.79], [-7.19, -4.26, 16.09], [-7.19, -1.95, 16.68], [-5.39, -5.11, 16.68], [-5.39, -2.81, 17.27], [-7.19, -0.07, 17.57], [-5.39, -4.95, 18.75], [-7.19, -2.21, 19.04], [-7.19, -6.23, 19.64], [-5.39, -3.07, 19.64], [-5.39, -0.76, 20.23], [-7.19, -4.35, 20.52], [-5.39, -2.9, 21.73], [-7.16, -0.17, 22.0], [-7.18, -4.2, 22.59], [-5.39, -1.03, 22.55], [-5.4, -5.11, 22.99], [-7.27, -2.3, 23.48], [-5.39, -0.92, 24.59], [-7.09, -4.47, 24.95], [-7.21, -2.1, 25.51], [-5.41, -5.29, 25.84], [-5.44, -2.94, 26.28], [-6.95, -0.2, 26.41], [-1.82, -0.57, 6.97], [-3.59, -4.06, 7.19], [-3.58, -1.75, 7.92], [-8.99, -5.01, 7.8], [-1.79, -2.62, 8.49], [-3.6, -6.21, 8.75], [-8.99, -4.79, 9.88], [-3.59, -2.03, 10.15], [-3.59, -6.03, 10.8], [-1.8, -2.91, 10.74], [-1.8, -0.58, 11.37], [-3.6, -4.15, 11.65], [-1.8, -2.71, 12.83], [-3.6, -6.3, 13.13], [-3.6, -4.0, 13.72], [-1.8, -0.83, 13.72], [-8.99, -4.85, 14.31], [-3.6, -2.12, 14.61], [-1.8, -0.67, 15.79], [-3.6, -4.26, 16.09], [-3.6, -1.95, 16.68], [-8.99, -5.11, 16.68], [-1.8, -2.81, 17.27], [-3.6, -0.07, 17.57], [-8.99, -4.95, 18.75], [-3.6, -2.21, 19.04], [-3.6, -6.23, 19.64], [-1.8, -3.07, 19.64], [-1.8, -0.76, 20.23], [-3.6, -4.35, 20.52], [-1.79, -2.9, 21.69], [-3.63, -0.16, 22.0], [-3.62, -4.19, 22.59], [-1.8, -0.99, 22.62], [-9.0, -5.0, 23.3], [-3.51, -2.29, 23.47], [-1.77, -0.78, 24.76], [-3.73, -4.43, 24.96], [-3.61, -2.14, 25.5], [-9.01, -5.29, 25.47], [-1.8, -3.07, 26.04], [-3.76, -0.28, 26.41], [-8.49, -6.0, 39.15], [-5.4, -1.18, 37.04], [-10.02, -6.3, 34.9], [-8.48, -6.0, 32.71], [-5.38, -1.18, 30.51], [-10.05, -6.28, 28.39], [-4.38, -2.39, 39.15], [-4.89, -3.89, 37.04], [-5.91, -2.69, 34.9], [-4.35, -2.38, 32.71], [-4.85, -3.86, 30.58], [-5.86, -2.71, 28.36], [-2.33, -0.58, 39.15], [-2.83, -2.08, 37.04], [-3.85, -0.88, 34.9], [-2.31, -0.58, 32.71], [-2.83, -2.06, 30.57], [-3.81, -0.82, 28.4], [-9.0, -3.29, 39.15], [-9.51, -4.79, 37.04], [-3.34, -3.59, 34.9], [-8.98, -3.29, 32.73], [-9.5, -4.81, 30.56], [-3.3, -3.59, 28.47], [-6.95, -1.49, 39.15], [-7.46, -2.99, 37.04], [-1.28, -1.78, 34.9], [-6.92, -1.49, 32.71], [-7.41, -2.97, 30.56], [-1.28, -1.78, 28.47], [-6.44, -4.2, 39.15], [-6.94, -5.7, 37.04], [-7.96, -4.49, 34.9], [-6.4, -4.18, 32.71], [-6.94, -5.68, 30.6], [-7.93, -4.48, 28.47], [-3.87, -5.1, 39.15], [-0.78, -0.28, 37.04], [-5.39, -5.4, 34.9], [-3.84, -5.11, 32.71], [-0.75, -0.3, 30.58], [-5.38, -5.37, 28.48]], "largest_force_eV_per_A": 0.012}, "run_times": ["structure search with the learned potential PET-MAD and D3 (126 atoms): 221 s on 16 vCPUs (AMD EPYC).", "r²SCAN+rVV10 potentials and edges of a bulk crystal in our DFT code (6 atoms): 4 s on 16 vCPUs (AMD EPYC).", "HSE06 band edges of a bulk crystal in our DFT code (6 atoms): 6 s on 16 vCPUs (AMD EPYC).", "r²SCAN+rVV10 relaxation of a slab in our DFT code, 3 runs (42 to 126 atoms): 38 to 829 s each on 16 vCPUs (AMD EPYC, Intel Xeon).", "r²SCAN+rVV10 single point of a slab in our DFT code (126 atoms): 279 s on 60 vCPUs (AMD EPYC).", "r²SCAN+rVV10 single point of a slab in our DFT code, 2 runs (42 to 84 atoms): 70 to 182 s each on 16 vCPUs (AMD EPYC, Intel Xeon)."]}